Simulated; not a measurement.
{"material": "P2₁ Te₂O₅(10-1) on P-3m1 Tm₂O₂S(0001)", "family": "junctions of semiconductors and insulators", "design": {"substrate": "Tm2O2S", "film": "Te2O5", "fit": 1}, "method": "One abrupt interface between two stoichiometric slabs in vacuum, at 0 K, with the film strained to the substrate. Indices are on the axes of each space group's standard setting. Each crystal was relaxed beforehand in r²SCAN+rVV10 in VASP. The learned potential PET-MAD ranked its faces and endings, and with D3 chose the arrangement, and but for magnetic metals and some other magnets set the film's thinning and inner displacements and each slab's far face, which DFT holds as they are. r²SCAN+rVV10 in our DFT code (PAW, 480 eV, dipole correction) relaxed up to 6 Å on each side of the interface, and the same atoms of each slab alone, for up to three pairs of endings. The values are those of the pair with the highest work of separation less the cost of its two cuts, which is the potential's less what the bare slabs gain in DFT. Band edges are those of the unstrained bulk crystals in HSE06, plus any spin–orbit shift from r²SCAN in VASP, lined up by the atoms' potentials in each slab's middle, and followed to the interface along any field there.", "check_against_measurements": {"summary": "The valence offsets were compared with published measurements on 103 pairs, whatever face was measured, and the conduction offsets on 40, many of them derived from measured gaps. They were 0.91 and 0.93 eV off (root mean square). Half of the valence offsets were within 0.38 eV, but 19 missed by over 1 eV, and the worst by 3.9 eV. Sorted afterwards, those with a face that is said to be made neutral by a partly filled plane, or with a warning of a field, did no better than predicting no change, and those with a gap of over 6 eV were about 1.2 eV off. The work and the dipole are unchecked. About a fifth of the library was added after this comparison: most of its magnets, ordered alloys and semimetals, every crystal of over 24 atoms, and those with Pr, Nd or a noble gas.", "properties": {"valence offset": {"bar": "missed, with a mean error in a change of 0.92 eV, against a bar of 0.35 and 1.76 for predicting no change", "least_change_taken_as_resolved": "0.95 eV"}, "conduction offset": {"bar": "missed, with a mean error in a change of 0.70 eV, against a bar of 0.35 and 1.42 for predicting no change", "least_change_taken_as_resolved": "0.95 eV"}}}, "known_limit": "Where our DFT code holds a lanthanide's 4f shell in the core, it uses pslibrary's PAW files with an added f projector. That projector was set by agreement with VASP, so a repeat in VASP isn't wholly independent.", "warnings": ["The 4f electrons of Tm are held in the core, as for a trivalent atom, by pslibrary's PAW files with an added f projector that was set by agreement with VASP.", "Nothing tests how far the two crystals would react in time, or whether this interface could be grown. Other faces, endings or oxygen contents can give very different values."], "caution": "Some of these results are doubtful; see the notes after them.", "substrate": {"formula": "Tm2O2S", "space_group": "P-3m1", "lattice_lengths_A": [3.705, 3.705, 6.474], "face": "(0001)", "cells_in_the_ending": 1, "outer_planes_before_relaxing": "O, Tm at 0.6 Å, S at 2.4 Å", "on_the_relaxed_bare_face": "each element's outermost atom lies at a depth of 0.0 Å for O, 0.6 Å for Tm and 2.4 Å for S", "hse06_gap_eV": 4.13, "r2scan_rvv10_gap_without_spin_orbit_coupling_eV": 3.45, "spin_orbit_coupling_included": true, "bare_ionisation_energy_eV": 5.89, "bare_electron_affinity_eV": 1.76}, "film": {"formula": "Te2O5", "space_group": "P2_1", "lattice_lengths_A": [5.371, 4.681, 7.903], "face": "(10-1)", "cells_in_the_ending": 1, "outer_planes_before_relaxing": "O₂, Te₂ at 0.9 Å, O₂ at 1.5 Å, O at 1.9 Å", "on_the_relaxed_bare_face": "each element's outermost atom lies at a depth of 0.0 Å for O and 1.1 Å for Te", "note": "The lattice lengths are the unstrained crystal's, and the bare levels the strained film's.", "hse06_gap_eV": 3.33, "r2scan_rvv10_gap_without_spin_orbit_coupling_eV": 2.56, "spin_orbit_coupling_included": true, "bare_ionisation_energy_eV": 8.63, "bare_electron_affinity_eV": 5.29}, "fit": "2 cells of Te₂O₅(10-1) on 7 of Tm₂O₂S(0001), with [010] along [5-4-10], in 83.2 Å² and 217 atoms; the film is strained by +4.7% and +2.1% in the plane and −3.1% along its normal", "values": {"valence_offset_eV": -1.75, "conduction_offset_eV": -2.54, "work_of_separation_J_per_m2": 1.07, "shortest_distance_across_A": 1.99, "interface_dipole_eV": 0.99, "alignment": "staggered (type II), with the lower conduction edge in Te₂O₅ and the higher valence edge in Tm₂O₂S"}, "standard_errors": {}, "definitions": {"valence_offset_eV": "The film's valence edge less the substrate's.", "conduction_offset_eV": "The film's conduction edge less the substrate's.", "work_of_separation_J_per_m2": "The energy to part the interface into two relaxed slabs, with the film still strained.", "shortest_distance_across_A": "The shortest distance between an atom of the substrate and one of the film.", "interface_dipole_eV": "How far joining raises the film's levels against the substrate's, from where a common vacuum level puts them."}, "search": ["the learned potential PET-MAD, with D3's dispersion, relaxed 32 placings, and has a work of separation of 1.02 J/m² for this one", "Tm₂O₂S ends, before relaxing and in one cell of its face, in O, Tm at 0.6 Å, S at 2.4 Å", "Te₂O₅ ends, before relaxing and in one cell of its face, in O₂, Te₂ at 0.9 Å, O₂ at 1.5 Å, O at 1.9 Å", "Te₂O₅ is chiral, and the search may have laid it in either hand", "the potential has no spin, and was given Y in place of Tm"], "other_endings": [], "bonding": "shortest distance across 1.99 Å (Te–O, the film's atom first); contacts within 1.17 times their covalent radii and 0.7 Å of both atoms' shortest: Te–O 4.8 per nm² at 1.99–2.35 Å, O–Tm 8.4 per nm² at 2.13–2.42 Å", "structure": {"cell_A": [[-1.853, 9.627, 0.0], [-7.411, -6.418, 0.0], [0.0, 0.0, 51.84]], "symbols": "O Tm S Tm O O Tm S Tm O O Tm S Tm O O Tm S Tm O O Tm S Tm O O Tm S Tm O O Tm S Tm O O Tm S Tm O O Tm S Tm O O Tm S Tm O O Tm S Tm O O Tm S Tm O O Tm S Tm O O Tm S Tm O O Tm S Tm O O Tm S Tm O O Tm S Tm O O Tm S Tm O O Tm S Tm O O Tm S Tm O O Tm S Tm O O O Te Te O O O O O O Te Te O O O O Te Te O O O O O O Te Te O O O O Te Te O O O O O O Te Te O O O O Te Te O O O O O O Te Te O O O O Te Te O O O O O O Te Te O O O O Te Te O O O O O O Te Te O O O O Te Te O O O O O O Te Te O O O O Te Te O O O O O O Te Te O O", "substrate_atoms": 105, "positions_from_the_learned_potential_A": [[-5.56, -1.07, 6.64], [-3.71, -2.14, 7.26], [-5.56, -3.21, 9.16], [-5.56, -1.07, 11.05], [-3.71, -2.14, 11.67], [-5.56, -1.07, 13.34], [-3.71, -2.14, 13.91], [-5.56, -3.21, 15.74], [-5.56, -1.07, 17.58], [-3.71, -2.14, 18.14], [-5.56, -1.08, 19.87], [-3.71, -2.14, 20.49], [-5.59, -3.23, 22.5], [-5.52, -0.99, 24.33], [-3.61, -1.98, 24.92], [-7.41, 2.14, 6.64], [-5.56, 1.07, 7.26], [-7.41, 0.0, 9.16], [-7.41, 2.14, 11.05], [-5.56, 1.07, 11.67], [-7.41, 2.14, 13.34], [-5.56, 1.07, 13.91], [-7.41, -0.0, 15.74], [-7.41, 2.14, 17.58], [-5.56, 1.07, 18.14], [-7.42, 2.14, 19.87], [-5.56, 1.08, 20.48], [-7.42, -0.08, 22.34], [-7.36, 1.85, 24.25], [-5.28, 1.12, 24.69], [-3.71, 2.14, 6.64], [-1.85, 1.07, 7.26], [-3.71, 0.0, 9.16], [-3.71, 2.14, 11.05], [-1.85, 1.07, 11.67], [-3.71, 2.14, 13.34], [-1.85, 1.07, 13.91], [-3.71, -0.0, 15.74], [-3.71, 2.14, 17.58], [-1.85, 1.07, 18.14], [-3.7, 2.15, 19.87], [-1.84, 1.08, 20.49], [-3.74, 0.01, 22.25], [-3.66, 2.25, 24.1], [-1.97, 1.06, 24.75], [-5.56, 5.35, 6.64], [-3.71, 4.28, 7.26], [-5.56, 3.21, 9.16], [-5.56, 5.35, 11.05], [-3.71, 4.28, 11.67], [-5.56, 5.35, 13.34], [-3.71, 4.28, 13.91], [-5.56, 3.21, 15.74], [-5.56, 5.35, 17.58], [-3.71, 4.28, 18.14], [-5.56, 5.35, 19.87], [-3.71, 4.28, 20.5], [-5.6, 3.24, 22.34], [-5.66, 5.44, 24.42], [-3.85, 4.33, 24.92], [-7.41, -4.28, 6.64], [-7.41, 4.28, 7.26], [-0.0, 0.0, 9.16], [-7.41, -4.28, 11.05], [-7.41, 4.28, 11.67], [-7.41, -4.28, 13.34], [-7.41, 4.28, 13.91], [0.0, 0.0, 15.74], [-7.41, -4.28, 17.58], [-7.41, 4.28, 18.14], [-7.4, -4.27, 19.88], [-7.41, 4.28, 20.5], [-9.21, 3.24, 22.33], [-7.45, -4.47, 24.49], [-7.32, 3.85, 25.06], [-1.85, 5.35, 6.64], [-7.41, -2.14, 7.26], [-1.85, 3.21, 9.16], [-1.86, 5.35, 11.05], [-7.41, -2.14, 11.67], [-1.85, 5.35, 13.34], [-7.41, -2.14, 13.91], [-1.85, 3.21, 15.74], [-1.85, 5.35, 17.58], [-7.41, -2.14, 18.14], [-1.85, 5.34, 19.87], [-7.41, -2.14, 20.49], [-1.78, 3.28, 22.4], [-1.91, 5.49, 24.45], [-7.21, -2.38, 25.27], [-1.85, -1.07, 6.64], [-1.85, 7.49, 7.26], [-3.71, 6.42, 9.16], [-1.86, -1.07, 11.05], [-1.85, 7.49, 11.67], [-1.85, -1.07, 13.34], [-1.85, 7.49, 13.91], [-3.71, 6.42, 15.74], [-1.85, -1.07, 17.58], [-1.85, 7.49, 18.14], [-1.85, -1.07, 19.87], [-1.86, 7.48, 20.5], [-3.75, 6.38, 22.35], [-1.88, -0.99, 24.02], [-2.05, 7.6, 24.7], [-8.24, 2.1, 44.61], [-4.51, -2.71, 45.2], [-1.13, 2.18, 44.06], [-5.58, -3.29, 43.91], [-1.62, 0.37, 43.39], [-6.73, -4.86, 43.6], [-5.08, 0.38, 43.14], [-5.82, -2.22, 42.35], [-3.24, -1.33, 42.21], [-2.38, 7.69, 42.27], [-4.95, -0.68, 41.53], [-1.62, -0.46, 41.6], [-7.55, 4.69, 40.9], [-3.83, 0.73, 40.71], [-4.72, -1.93, 40.03], [-3.69, 7.89, 39.88], [-6.38, -3.94, 39.21], [-5.02, 6.8, 39.16], [-6.85, -5.7, 38.61], [-5.48, 0.71, 38.61], [-2.74, 0.93, 38.25], [-3.64, -1.7, 37.65], [-2.88, 8.69, 37.26], [-7.63, 1.56, 37.31], [-2.76, -0.24, 36.71], [-8.62, 3.08, 36.71], [-4.43, 0.37, 36.13], [-1.61, 1.14, 35.87], [-2.61, -1.51, 35.22], [-8.9, 1.9, 35.0], [-5.17, 1.28, 34.43], [-2.88, 7.21, 34.39], [-5.63, -0.48, 33.83], [-3.34, 1.13, 33.84], [-0.6, 1.34, 33.48], [-1.5, -1.29, 32.88], [-8.15, 2.68, 32.49], [-4.57, -2.84, 32.53], [-0.61, 0.17, 31.94], [-5.55, -1.33, 31.93], [-2.31, 0.69, 31.3], [-6.94, -4.77, 31.2], [-2.27, 8.65, 30.34], [-5.87, -2.42, 30.19], [-3.0, 1.88, 29.71], [-8.18, 1.25, 29.43], [-3.75, 0.21, 28.97], [-1.22, 1.56, 29.04], [-5.82, -4.84, 28.92], [-8.33, 2.33, 27.79], [-5.37, -1.19, 26.83], [-2.89, -2.22, 27.99], [-7.5, 4.07, 27.13], [-3.56, -0.67, 27.23], [-7.35, -5.09, 26.59], [-7.33, 0.04, 25.55], [-7.32, -2.71, 44.61], [-5.43, 2.11, 45.2], [-2.05, 6.99, 44.06], [-6.51, 1.52, 43.91], [-2.54, 5.18, 43.39], [-7.65, -0.05, 43.6], [-6.01, 5.2, 43.14], [-6.75, 2.59, 42.35], [-4.17, 3.49, 42.21], [-1.45, 2.87, 42.27], [-5.87, 4.13, 41.53], [-2.55, 4.35, 41.6], [-6.63, -0.13, 40.9], [-4.75, 5.54, 40.71], [-5.65, 2.88, 40.03], [-2.76, 3.07, 39.88], [-7.31, 0.87, 39.21], [-4.1, 1.99, 39.16], [-7.77, -0.89, 38.61], [-6.41, 5.53, 38.61], [-3.67, 5.74, 38.25], [-4.56, 3.12, 37.65], [-1.95, 3.87, 37.26], [-6.71, -3.25, 37.31], [-3.68, 4.57, 36.71], [-7.69, -1.74, 36.71], [-5.36, 5.18, 36.13], [-2.54, 5.95, 35.87], [-3.53, 3.3, 35.22], [-7.97, -2.92, 35.0], [-4.24, -3.53, 34.43], [-1.95, 2.4, 34.39], [-6.56, 4.33, 33.83], [-4.27, 5.94, 33.84], [-1.53, 6.16, 33.48], [-2.42, 3.53, 32.88], [-7.22, -2.13, 32.49], [-5.49, 1.97, 32.53], [-1.54, 4.99, 31.94], [-6.48, 3.49, 31.93], [-3.24, 5.56, 31.35], [-7.95, -0.03, 30.98], [-1.37, 3.74, 30.37], [-6.76, 2.26, 30.15], [-4.01, 6.72, 29.9], [-7.18, -3.66, 29.64], [-4.64, 5.0, 29.28], [-2.36, 6.59, 28.91], [-7.13, -0.06, 28.44], [-7.35, -2.83, 27.94], [-5.81, 3.13, 27.47], [-3.29, 2.79, 27.91], [-7.41, -1.24, 26.93], [-4.27, 4.38, 27.42], [-1.84, 5.08, 26.68], [-6.29, 5.49, 26.64]], "relaxed_positions_A": [[-5.56, -1.07, 6.64], [-3.71, -2.14, 7.26], [-5.56, -3.21, 9.16], [-5.56, -1.07, 11.05], [-3.71, -2.14, 11.67], [-5.56, -1.07, 13.34], [-3.71, -2.14, 13.91], [-5.56, -3.21, 15.74], [-5.56, -1.07, 17.58], [-3.71, -2.14, 18.14], [-5.57, -1.09, 19.81], [-3.71, -2.14, 20.37], [-5.58, -3.23, 22.36], [-5.54, -0.97, 24.1], [-3.56, -1.9, 24.81], [-7.41, 2.14, 6.64], [-5.56, 1.07, 7.26], [-7.41, 0.0, 9.16], [-7.41, 2.14, 11.05], [-5.56, 1.07, 11.67], [-7.41, 2.14, 13.34], [-5.56, 1.07, 13.91], [-7.41, 0.0, 15.74], [-7.41, 2.14, 17.58], [-5.56, 1.07, 18.14], [-7.42, 2.13, 19.8], [-5.56, 1.08, 20.36], [-7.42, -0.09, 22.18], [-7.36, 1.82, 24.04], [-5.29, 1.11, 24.48], [-3.71, 2.14, 6.64], [-1.85, 1.07, 7.26], [-3.71, 0.0, 9.16], [-3.71, 2.14, 11.05], [-1.85, 1.07, 11.67], [-3.71, 2.14, 13.34], [-1.85, 1.07, 13.91], [-3.71, 0.0, 15.74], [-3.71, 2.14, 17.58], [-1.85, 1.07, 18.14], [-3.69, 2.15, 19.81], [-1.84, 1.08, 20.37], [-3.74, 0.0, 22.1], [-3.67, 2.21, 23.89], [-1.97, 1.04, 24.51], [-5.56, 5.35, 6.64], [-3.71, 4.28, 7.26], [-5.56, 3.21, 9.16], [-5.56, 5.35, 11.05], [-3.71, 4.28, 11.67], [-5.56, 5.35, 13.34], [-3.71, 4.28, 13.91], [-5.56, 3.21, 15.74], [-5.56, 5.35, 17.58], [-3.71, 4.28, 18.14], [-5.56, 5.36, 19.8], [-3.71, 4.28, 20.38], [-5.59, 3.24, 22.19], [-5.67, 5.4, 24.19], [-3.89, 4.27, 24.75], [-7.41, -4.28, 6.64], [-7.41, 4.28, 7.26], [-0.0, 0.0, 9.16], [-7.41, -4.28, 11.05], [-7.41, 4.28, 11.67], [-7.41, -4.28, 13.34], [-7.41, 4.28, 13.91], [0.0, 0.0, 15.74], [-7.41, -4.28, 17.58], [-7.41, 4.28, 18.14], [-7.4, -4.27, 19.81], [-7.4, 4.28, 20.37], [-9.19, 3.24, 22.17], [-7.48, -4.47, 24.26], [-7.3, 3.81, 24.8], [-1.85, 5.35, 6.64], [-7.41, -2.14, 7.26], [-1.85, 3.21, 9.16], [-1.86, 5.35, 11.05], [-7.41, -2.14, 11.67], [-1.85, 5.35, 13.34], [-7.41, -2.14, 13.91], [-1.85, 3.21, 15.74], [-1.85, 5.35, 17.58], [-7.41, -2.14, 18.14], [-1.86, 5.35, 19.81], [-7.42, -2.15, 20.37], [-1.79, 3.29, 22.27], [-1.94, 5.53, 24.21], [-7.15, -2.41, 25.01], [-1.85, -1.07, 6.64], [-1.85, 7.49, 7.26], [-3.71, 6.42, 9.16], [-1.86, -1.07, 11.05], [-1.85, 7.49, 11.67], [-1.85, -1.07, 13.34], [-1.85, 7.49, 13.91], [-3.71, 6.42, 15.74], [-1.85, -1.07, 17.58], [-1.85, 7.49, 18.14], [-1.85, -1.07, 19.81], [-1.85, 7.48, 20.37], [-3.77, 6.38, 22.23], [-1.84, -0.98, 23.77], [-2.05, 7.61, 24.48], [-8.21, 2.11, 44.26], [-4.47, -2.7, 44.85], [-1.09, 2.19, 43.7], [-5.55, -3.28, 43.55], [-1.58, 0.38, 43.03], [-6.69, -4.85, 43.25], [-5.05, 0.39, 42.78], [-5.79, -2.21, 42.0], [-3.21, -1.32, 41.86], [-2.34, 7.7, 41.91], [-4.91, -0.67, 41.18], [-1.59, -0.45, 41.25], [-7.52, 4.7, 40.55], [-3.79, 0.74, 40.36], [-4.69, -1.92, 39.67], [-3.65, 7.9, 39.52], [-6.35, -3.93, 38.85], [-4.99, 6.81, 38.81], [-6.81, -5.69, 38.25], [-5.45, 0.72, 38.26], [-2.71, 0.94, 37.89], [-3.6, -1.69, 37.29], [-2.85, 8.7, 36.91], [-7.6, 1.57, 36.95], [-2.72, -0.23, 36.36], [-8.59, 3.09, 36.35], [-4.4, 0.38, 35.78], [-1.58, 1.15, 35.51], [-2.57, -1.5, 34.87], [-8.86, 1.91, 34.65], [-5.14, 1.29, 34.08], [-2.85, 7.22, 34.03], [-5.6, -0.47, 33.48], [-3.31, 1.14, 33.48], [-0.57, 1.35, 33.12], [-1.46, -1.28, 32.52], [-8.12, 2.69, 32.13], [-4.53, -2.83, 32.18], [-0.58, 0.18, 31.58], [-5.52, -1.32, 31.58], [-2.26, 0.7, 30.96], [-6.91, -4.77, 30.87], [-2.21, 8.68, 30.0], [-5.84, -2.43, 29.87], [-3.0, 1.8, 29.3], [-8.15, 1.26, 29.1], [-3.64, 0.15, 28.61], [-1.18, 1.59, 28.71], [-5.8, -4.81, 28.6], [-8.28, 2.34, 27.48], [-5.37, -1.14, 26.5], [-2.89, -2.31, 27.66], [-7.48, 4.1, 26.81], [-3.51, -0.8, 26.77], [-7.32, -5.08, 26.3], [-7.36, -0.01, 25.23], [-7.28, -2.7, 44.26], [-5.4, 2.12, 44.85], [-2.02, 7.0, 43.7], [-6.47, 1.53, 43.55], [-2.51, 5.19, 43.03], [-7.62, -0.04, 43.25], [-5.97, 5.21, 42.78], [-6.71, 2.6, 42.0], [-4.13, 3.5, 41.86], [-1.42, 2.88, 41.91], [-5.84, 4.14, 41.18], [-2.51, 4.36, 41.25], [-6.59, -0.12, 40.55], [-4.72, 5.55, 40.36], [-5.61, 2.89, 39.67], [-2.73, 3.08, 39.52], [-7.28, 0.88, 38.85], [-4.06, 2.0, 38.81], [-7.74, -0.88, 38.25], [-6.37, 5.54, 38.26], [-3.64, 5.75, 37.89], [-4.53, 3.13, 37.29], [-1.92, 3.88, 36.91], [-6.67, -3.24, 36.95], [-3.65, 4.58, 36.36], [-7.66, -1.73, 36.35], [-5.33, 5.19, 35.78], [-2.5, 5.96, 35.51], [-3.5, 3.31, 34.87], [-7.94, -2.91, 34.65], [-4.21, -3.52, 34.08], [-1.92, 2.41, 34.03], [-6.53, 4.34, 33.48], [-4.23, 5.95, 33.48], [-1.49, 6.17, 33.12], [-2.39, 3.54, 32.52], [-7.19, -2.12, 32.13], [-5.46, 1.98, 32.18], [-1.51, 5.0, 31.58], [-6.44, 3.5, 31.58], [-3.18, 5.59, 31.03], [-7.92, -0.02, 30.65], [-1.31, 3.78, 30.03], [-6.73, 2.25, 29.82], [-4.0, 6.7, 29.54], [-7.16, -3.66, 29.32], [-4.58, 4.98, 29.0], [-2.33, 6.62, 28.58], [-7.13, -0.05, 28.11], [-7.29, -2.81, 27.65], [-5.78, 3.19, 27.16], [-3.26, 2.76, 27.52], [-7.39, -1.26, 26.62], [-4.2, 4.37, 27.08], [-1.82, 5.05, 26.37], [-6.33, 5.54, 26.29]], "largest_force_eV_per_A": 0.029}, "notes_on_the_results": {"warnings": ["The slab of Tm₂O₂S carries a field, by which its levels are put 0.16 eV higher at the interface than in its middle. The values are less sure for that.", "The joined cell has rearranged, moving an atom of O in Te₂O₅ by 1.9 Å, and another search could end elsewhere."]}, "run_times": ["structure search with the learned potential PET-MAD and D3 (217 atoms): 638 s on 16 vCPUs (AMD EPYC).", "r²SCAN+rVV10 potentials and edges of a bulk crystal in our DFT code, 2 runs (5 to 14 atoms): 8 to 13 s each on 16 vCPUs (AMD EPYC, Intel Xeon).", "HSE06 band edges of a bulk crystal in our DFT code (5 atoms): 21 s on 16 vCPUs (AMD EPYC).", "HSE06 band edges of a bulk crystal in our DFT code (14 atoms): 17 s on 16 vCPUs (AMD EPYC).", "r²SCAN+rVV10 relaxation of a slab in our DFT code, 3 runs (105 to 217 atoms): 329 to 1,093 s each on 16 vCPUs (Intel Xeon).", "r²SCAN+rVV10 single point of a slab in our DFT code (217 atoms): 590 s on 60 vCPUs (Intel Xeon).", "r²SCAN+rVV10 single point of a slab in our DFT code, 2 runs (105 to 112 atoms): 130 to 143 s each on 16 vCPUs (Intel Xeon)."]}